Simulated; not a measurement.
{"reaction": "InF3 + CH3CH(CH3)OH → In(CH3CH(CH3)O)F2 + HF", "what": "Protolysis in the gas: the CH3CH(CH3)O of CH3CH(CH3)OH takes the place of F on In, and that leaves with its H.", "abbreviations": {"CH3CH(CH3)O": "isopropoxide"}, "about": "One reaction of two uncharged molecules in the gas. The first is a precursor for atomic layer or chemical vapour deposition, a fragment of one or the product of its earlier exchanges, and the other a co-reactant, etchant, by-product or radical that it may meet. Such reactions run where doses overlap, and are only analogues of those on a surface. The reaction was listed by rule, so the same pair may react faster in another way, and its molecules may never have been made. Each is taken as a monomer, though some, such as BH3 and many of Al's, dimerise. Formulas show which atoms are joined, and no multiple bonds.", "method": {"program": "PySCF 2.15.1, in Gaussian basis sets with density fitting. Elements beyond Kr have scalar-relativistic core potentials, and lighter ones no relativity.", "search": "The learned potential OrbMol-v2 searched each molecule's shapes, conformers and spins. It sought the path from random guesses with the bonds half made, and by drawing the free molecules together, and followed each saddle down on both sides. Isomers of one complex are taken to interconvert freely.", "structures": "The lowest few forms of each molecule and the lowest path's saddles were relaxed in ωB97X-D3(BJ), in def2-TZVP with def2-SVP on C and H. So were that path's intermediates, and the reactants' complex and the deepest one where the potential binds them by over 34 kJ/mol, in one whole spin. That functional also gave the harmonic vibrations (by finite differences), the dipoles, the Mayer bond orders and the Hirshfeld charges, whose free atoms are spherical, spin-restricted Hartree–Fock ones.", "energies": "Single points on those structures in def2-TZVPD, with no counterpoise correction. ωB97M-V is the main method, and each molecule has the spin that is lowest in it. Open shells are unrestricted, and so is a singlet saddle, pair's complex or molecule with a partly filled d shell, where ωB97X-D3(BJ) finds that lower. Those states were tested for stability only in that functional, from which the others start. The d⁰ molecules of Cr, Ru and Os were tested too, unless a doubt says otherwise, but are taken as open shells only where all four functionals prefer that by 8 kJ/mol or more, since exact exchange favours it. Other singlet molecules are restricted and untested. r²SCAN has no exact exchange, and usually puts barriers too low. Spin–orbit coupling is left out, but for the levels of free O, OH and halogen atoms, which are from separate first-order PBE0 runs in our DFT code.", "CCSD(T)": "On restricted Hartree–Fock orbitals with a frozen core, in def2-TZVPP, plus MP2's change on going to def2-QZVPP. It isn't extrapolated to a complete basis. Transition metals' outer s and p shells, and the d shells of Ga to Br and In to I, are correlated in these valence bases with no counterpoise correction, which overbinds their saddles and complexes (by up to 26 kJ/mol, or 39%, in a few tests in MP2).", "thermal_terms": "Ideal gases at 1 bar, of rigid rotors with unscaled harmonic vibrations, each in one conformer. The entropy of modes under about 100 cm⁻¹ is damped by Grimme's formula. All the methods share these terms.", "rates": "Transition-state theory from the free reactants over each saddle, with Eckart's tunnelling. That is in series with their meeting, as hard spheres 5 Å across, and with the products' parting, by detailed balance with such a meeting (or for a single product, with its falling apart at kT/h). They're forward rates, in the limit of high pressure, with any complex in a steady state. An error of 10 kJ/mol changes one eightfold at 300 °C. The shared entropies' error can be tenfold too, and isn't in the spread."}, "known_errors": ["Against measurements on small molecules, ωB97M-V missed three of our five marks. Its reaction enthalpies are off by 7 kJ/mol on average (8%) in 27 cases with no transition metal, which passed, and by 20 (24%) in 14 with one, which missed. Its 16 rates of abstraction are off threefold on average, which passed. Its 12 other rates are off twentyfold, and their changes between like cases by 106%, which missed. The worst are its only two of transition metals: Ti(NMe2)4 with NH3 is ten million times too slow, for no known reason, and Fe(CO)4 with H2, which changes spin, 20,000 times too fast. Its 20 activation energies are off by 7 kJ/mol (42%), which missed. In that order CCSD(T), which lacks that Ti case, is off by 6%, 16%, elevenfold, eightfold and 21%. Four more cases have no calculated rate. Nearly all the rates are of silanes and germanes, and none is of Mo, W, Ru, Rh or Ir, nor of an exchange between centres, a silylation, an addition to an oxo or a transfer of O.", "In 47 random cases with a rate, most of them small, a separate search from other random starts gave one over ten times higher in 1 (2%), by 300,000 times, and over ten times lower in 2.", "DFT refines only the potential's lowest saddle for a stage, unless that fails. "], "molecules": {"InF3": {"spin": "singlet", "reacting_bonds": ["In–F 1.92 Å, order 0.91"], "charges_e": ["In +0.99"], "dipole_D": 0.01, "symmetry_number": 6}, "CH3CH(CH3)OH": {"spin": "singlet", "reacting_bonds": ["H–O 0.96 Å, order 0.98"], "dipole_D": 1.7, "symmetry_number": 1}, "In(CH3CH(CH3)O)F2": {"spin": "singlet", "reacting_bonds": ["In–O 1.95 Å, order 1.01"], "charges_e": ["In +0.87"], "dipole_D": 3.39, "symmetry_number": 1}, "HF": {"spin": "singlet", "reacting_bonds": ["H–F 0.93 Å, order 0.97"], "dipole_D": 1.9, "symmetry_number": 1}}, "reaction_enthalpy_at_298_K_kJ_mol": {"ωB97M-V": 12.1, "PW6B95-D3(BJ)": 9.3, "PBE0-D3(BJ)": 9.6, "r²SCAN-D4": 9.7, "CCSD(T)": 1.7, "range": "10.4 kJ/mol, 123% of their mean size", "signs": "too near zero to tell"}, "of_which_zero_point_kJ_mol": -6.4, "reaction_entropy_at_298_K_J_mol_K": -28.7, "ωB97M-V_reaction_free_energy_at_1_bar_kJ_mol": {"100 °C": 23.5, "200 °C": 27.3, "300 °C": 31.1, "400 °C": 34.9}, "paths": [{"whole_spin": "singlet", "tries": 80, "path": "The lowest found. A lower one may exist.", "stages": [{"no_barrier": "On the potential the free products can fall together into the reactants' complex with no barrier. ωB97X-D3(BJ) single points at 22 places on that approach, from +1 to -152 kJ/mol over those molecules in their lowest spins, show none over 4 kJ/mol, though one between two of them wouldn't show, and that functional and basis tend to bind more than ωB97M-V does."}], "lowest_complexes_found": [{"what": "the reactants' complex", "enthalpy_over_the_free_reactants_at_298_K_kJ_mol": {"ωB97M-V": -123.4, "PW6B95-D3(BJ)": -118.0, "PBE0-D3(BJ)": -117.7, "r²SCAN-D4": -123.5, "range": "5.8 kJ/mol, 5% of their mean size", "signs": "agree"}, "entropy_at_298_K_J_mol_K": -155.9, "parting": ["In–F 1.95 Å, order 0.82", "H–O 0.97 Å, order 0.94"], "forming": ["In–O 2.20 Å, order 0.35", "H–F 2.72 Å, order 0.00"], "charge_on_the_first_reactants_atoms_e": -0.3}]}], "rates": {"no_saddle": "The methods enter only by the reaction's free energy, so their agreement says nothing of the rate's error.", "°C": [100, 200, 300, 400], "log10_rate_constant_cm3_per_molecule_and_s": {"ωB97M-V": [-12.6, -12.3, -12.0, -11.9], "PW6B95-D3(BJ)": [-12.2, -11.9, -11.8, -11.7], "PBE0-D3(BJ)": [-12.2, -12.0, -11.8, -11.7], "r²SCAN-D4": [-12.2, -12.0, -11.8, -11.7], "CCSD(T)": [-11.1, -11.1, -11.1, -11.1], "range": [1.5, 1.2, 0.9, 0.8]}, "ωB97M-V_log10_chance_per_collision": [-3.1, -2.8, -2.6, -2.5], "ωB97M-V_limited_at_300_°C_by": "the products' parting, so this is only a ceiling, and the need to line up can make the real rate far lower"}, "doubts": ["Some of these results are doubtful; see the notes after them."], "notes_on_the_results": {"doubts": ["At 100 °C and 1 bar a complex's free energy in ωB97M-V is 64 kJ/mol under both the free reactants' and the products'. So once collisions have cooled it the pair can be held there, and the products may come far more slowly than this rate, which counts only free reactants."]}, "run_times": ["search over shapes, conformers and spins, with the learned potential OrbMol-v2, 4 runs (2 to 14 atoms): 12 to 28 s each on 4 vCPUs (AMD EPYC, Intel Xeon).", "ωB97X-D3(BJ) relaxations and vibrations, and single points in four functionals, in PySCF, 3 runs (2 to 12 atoms): 10 to 201 s each on 4 vCPUs (AMD EPYC).", "ωB97X-D3(BJ) relaxations and vibrations, and single points in four functionals, in PySCF (14 atoms): 474 s on 8 vCPUs (AMD EPYC).", "search for a reaction's path, with the learned potential OrbMol-v2 (16 atoms): 525 s on 16 vCPUs (AMD EPYC).", "ωB97X-D3(BJ) single points along a path, in PySCF (16 atoms): 204 s on 8 vCPUs (AMD EPYC).", "ωB97X-D3(BJ) relaxation of a complex, its vibrations, and single points in four functionals, in PySCF (16 atoms): 679 s on 8 vCPUs (AMD EPYC).", "CCSD(T) in a triple-zeta basis, and MP2 in that and a quadruple-zeta one, in PySCF, 2 runs (2 to 4 atoms): 4 to 72 s each on 4 vCPUs (AMD EPYC).", "CCSD(T) in a triple-zeta basis, and MP2 in that and a quadruple-zeta one, in PySCF (12 atoms): 253 s on 8 vCPUs (Intel Xeon).", "CCSD(T) in a triple-zeta basis, and MP2 in that and a quadruple-zeta one, in PySCF (14 atoms): 2,234 s on 16 vCPUs (Intel Xeon)."]}